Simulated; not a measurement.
{"material": "I4/mmm MoSi₂(110) on F-43m AlAs(110)", "family": "metals on semiconductors and insulators", "design": {"substrate": "AlAs", "film": "MoSi2", "fit": 1}, "method": "One abrupt interface between two stoichiometric slabs in vacuum, at 0 K, with the film strained to the substrate. Indices are on the axes of each space group's standard setting. Each crystal was relaxed beforehand in r²SCAN+rVV10 in VASP. The learned potential PET-MAD ranked its faces and endings, and with D3 chose the arrangement, and but for magnetic metals and some other magnets set the film's thinning and inner displacements and each slab's far face, which DFT holds as they are. r²SCAN+rVV10 in our DFT code (PAW, 480 eV, dipole correction) relaxed up to 6 Å on each side of the interface, and the same atoms of each slab alone, for up to three pairs of endings. The values are those of the pair with the highest work of separation less the cost of its two cuts, which is the potential's less what the bare slabs gain in DFT. Band edges are those of the unstrained bulk crystals in HSE06, plus any spin–orbit shift from r²SCAN in VASP, lined up by the atoms' potentials in each slab's middle, and followed to the interface along any field there.", "check_against_measurements": {"summary": "The barriers were compared with published measurements on 249 pairs, whatever face was measured and with a pair's two barriers related by its measured gap, and were 0.45 eV off for electrons and 0.53 for holes (root mean square), with the largest misses on wide gaps. Their differences between two substrates under one metal beat predicting none, though for electrons only narrowly without the gaps of over 5 eV, but those between two metals on one substrate didn't: they were 0.44 eV off against 0.38, though 70% of those measured at 0.2 eV or more had the right sign. The works were compared with those of 62 pairs, mostly from liquid drops on ceramics or glass and then raised by 28% (the median by which the solid metals' calculated surface energies exceed their liquids' measured surface tensions), and were 0.76 J/m² too high on average, most of all on nitrides, SiC and diamond, and their differences were worse than predicting none (1.04 against 0.54 J/m²). The dipole is unchecked. Where two metals' barriers were calculated to differ by 0.65 eV or more, the measured difference was typically a third of that, so a ranking of metals is the calculation's, and may not hold in real contacts. The 25 electron barriers that were calculated at 0.6 eV or less, with 1.5 eV or more for holes, were 0.5 eV too low on average. About a fifth of the library was added after this comparison: most of its magnets, ordered alloys and semimetals, every crystal of over 24 atoms, and those with Pr, Nd or a noble gas. Eleven electron barriers with those metals, seven of them Cr's, were then 0.77 eV off, or 0.43 without Cr on BN, which was 2.2 eV too low. Three more were stopped unfinished.", "properties": {"electron barrier": {"bar": "missed, with an error in a change of substrate of 0.63 eV, against a bar of 0.40 and 1.31 for predicting no change", "least_change_taken_as_resolved": "0.65 eV"}, "hole barrier": {"bar": "missed, with an error in a change of substrate of 0.80 eV, against a bar of 0.40 and 1.71 for predicting no change", "least_change_taken_as_resolved": "0.8 eV"}}, "failed": {"a barrier's change between two metals on one substrate": "an error of 0.44 eV, against a bar of 0.40 and 0.38 for predicting no change", "work of separation": "an error in a change of 1.04 J/m², against a bar of 0.45 and 0.54 for predicting no change"}}, "known_limit": "Against measurements of liquid metals on crystals with a gap, this method's works of separation did worse than predicting no change. They are those of ideal, clean faces, and can be many times the measured ones, above all on diamond, SiC and nitrides. Our DFT code often warns that a k-mesh, which is shifted off Γ, lacks the crystal's symmetry. For 107 bulk crystals with that warning, the HSE06 gaps were within 0.1 eV of VASP's. Its effect on the slabs is untested.", "warnings": ["Nothing tests how far the two crystals would react in time, or whether this interface could be grown. Other faces, endings or oxygen contents can give very different values."], "substrate": {"formula": "AlAs", "space_group": "F-43m", "lattice_lengths_A": [5.667, 5.667, 5.667], "face": "(110)", "cells_in_the_ending": 1, "outer_planes_before_relaxing": "AlAs, AlAs at 2.0 Å", "on_the_relaxed_bare_face": "each element's outermost atom lies at a depth of 0.0 Å for As and 0.7 Å for Al", "hse06_gap_eV": 1.98, "r2scan_rvv10_gap_without_spin_orbit_coupling_eV": 1.76, "spin_orbit_coupling_included": true, "bare_ionisation_energy_eV": 5.74, "bare_electron_affinity_eV": 3.76}, "film": {"formula": "MoSi2", "space_group": "I4/mmm", "lattice_lengths_A": [3.198, 3.198, 7.817], "face": "(110)", "cells_in_the_ending": 1, "outer_planes_before_relaxing": "MoSi₂, MoSi₂ at 2.3 Å", "on_the_relaxed_bare_face": "each element's outermost atom lies at a depth of 0.0 Å for Si and 0.1 Å for Mo", "note": "The lattice lengths are the unstrained crystal's, and the bare levels the strained film's.", "bare_work_function_eV": 4.19}, "fit": "5 cells of MoSi₂(110) on 4 of AlAs(110), with [3-31] along [1-10], in 90.8 Å² and 162 atoms; the film is strained by +2.4% and +0.4% in the plane and −0.3% along its normal", "values": {"electron_barrier_eV": 1.05, "hole_barrier_eV": 0.93, "work_of_separation_J_per_m2": 1.54, "shortest_distance_across_A": 2.4, "interface_dipole_eV": -0.62}, "standard_errors": {}, "definitions": {"electron_barrier_eV": "The substrate's conduction edge less the Fermi level.", "hole_barrier_eV": "The Fermi level less the substrate's valence edge.", "work_of_separation_J_per_m2": "The energy to part the interface into two relaxed slabs, with the film still strained.", "shortest_distance_across_A": "The shortest distance between an atom of the substrate and one of the film.", "interface_dipole_eV": "How far joining raises the film's levels against the substrate's, from where a common vacuum level puts them."}, "search": ["the learned potential PET-MAD, with D3's dispersion, relaxed 32 placings, and has a work of separation of 1.66 J/m² for this one", "AlAs ends, before relaxing and in one cell of its face, in AlAs, AlAs at 2.0 Å", "MoSi₂ ends, before relaxing and in one cell of its face, in MoSi₂, MoSi₂ at 2.3 Å"], "other_endings": [], "bonding": "shortest distance across 2.40 Å (Si–As, the film's atom first); contacts within 1.17 times their covalent radii and 0.7 Å of both atoms' shortest: Si–As 2.2 per nm² at 2.40–2.55 Å, Si–Al 3.3 per nm² at 2.53–2.69 Å, Mo–Al 4.4 per nm² at 2.63–2.94 Å, Mo–As 4.4 per nm² at 2.66–2.83 Å", "structure": {"cell_A": [[-8.015, 0.0, 0.0], [-4.007, -11.334, 0.0], [0.0, 0.0, 43.2]], "symbols": "Al As Al As Al As Al As Al As Al As Al As Al As Al As Al As Al As Al As Al As Al As Al As Al As Al As Al As Al As Al As Al As Al As Al As Al As Al As Al As Al As Al As Al As Al As Al As Al As Al As Al As Al As Al As Mo Si Si Mo Si Si Mo Si Si Mo Si Si Mo Si Si Mo Si Si Mo Si Si Mo Si Si Mo Si Si Mo Si Si Mo Si Si Mo Si Si Mo Si Si Mo Si Si Mo Si Si Mo Si Si Mo Si Si Mo Si Si Mo Si Si Mo Si Si Mo Si Si Mo Si Si Mo Si Si Mo Si Si Mo Si Si Mo Si Si Mo Si Si Mo Si Si Mo Si Si Mo Si Si", "substrate_atoms": 72, "positions_from_the_learned_potential_A": [[-8.02, -6.1, 7.44], [-6.01, -1.59, 6.76], [-6.01, -2.82, 8.88], [-8.02, -4.24, 9.0], [-8.01, -5.68, 11.0], [-6.01, -1.44, 10.96], [-6.01, -2.83, 12.98], [-8.01, -4.25, 12.98], [-8.01, -5.67, 14.99], [-6.01, -1.42, 14.99], [-6.01, -2.83, 16.99], [-8.01, -4.25, 16.99], [-8.0, -5.65, 18.98], [-6.01, -1.44, 19.01], [-6.03, -2.73, 21.1], [-7.98, -4.19, 20.96], [-7.85, -5.56, 22.97], [-5.67, -1.05, 23.04], [-4.01, -6.1, 7.44], [-2.01, -1.59, 6.76], [-2.0, -2.82, 8.88], [-4.01, -4.24, 9.0], [-4.01, -5.68, 11.0], [-2.0, -1.44, 10.96], [-2.0, -2.83, 12.98], [-4.01, -4.25, 12.98], [-4.01, -5.67, 14.99], [-2.0, -1.42, 14.99], [-2.0, -2.83, 16.99], [-4.01, -4.25, 16.99], [-4.01, -5.61, 19.03], [-2.01, -1.46, 19.01], [-2.07, -2.95, 20.98], [-4.13, -4.3, 21.16], [-4.28, -5.96, 23.03], [-2.01, -1.49, 22.87], [-4.01, -0.43, 7.44], [-6.01, -7.25, 6.76], [-6.01, -8.49, 8.88], [-8.02, -9.91, 9.0], [-4.01, -0.01, 11.0], [-6.01, -7.11, 10.96], [-6.01, -8.5, 12.98], [-8.01, -9.92, 12.98], [-8.01, -11.33, 14.99], [-6.01, -7.08, 14.99], [-6.01, -8.5, 16.99], [-8.01, -9.92, 16.99], [-4.01, -0.05, 18.94], [-5.99, -7.04, 18.94], [-5.98, -8.61, 20.77], [-8.03, -9.87, 20.82], [-7.53, -10.91, 22.94], [-6.28, -7.53, 22.88], [-8.02, -0.43, 7.44], [-10.02, -7.25, 6.76], [-10.02, -8.49, 8.88], [-4.01, -9.91, 9.0], [-8.01, -0.01, 11.0], [-10.02, -7.11, 10.96], [-10.02, -8.5, 12.98], [-4.01, -9.92, 12.98], [-4.01, -11.33, 14.99], [-10.02, -7.08, 14.99], [-10.02, -8.5, 16.99], [-4.01, -9.92, 16.99], [-8.01, -0.04, 18.97], [-10.03, -7.04, 19.01], [-10.02, -8.48, 21.0], [-3.96, -9.95, 20.97], [-0.02, -0.03, 22.96], [-9.99, -6.9, 22.85], [-4.78, -10.17, 36.35], [-2.13, -1.12, 36.44], [-3.43, -7.88, 36.44], [-6.79, -9.03, 34.18], [-4.13, -9.04, 34.22], [-5.45, -11.29, 34.22], [-4.79, -10.17, 31.97], [-2.13, -1.12, 31.96], [-3.45, -7.88, 31.97], [-6.79, -9.03, 29.73], [-4.13, -9.05, 29.74], [-5.45, -11.28, 29.73], [-4.8, -10.14, 27.49], [-2.11, -1.1, 27.49], [-3.45, -7.89, 27.48], [-6.79, -9.0, 25.18], [-4.1, -9.06, 25.22], [-5.41, -11.27, 25.28], [-8.79, -3.37, 36.35], [-2.13, -5.65, 36.44], [-7.44, -1.08, 36.44], [-2.78, -2.23, 34.18], [-8.14, -2.24, 34.22], [-9.45, -4.49, 34.22], [-8.8, -3.37, 31.97], [-2.13, -5.65, 31.96], [-7.46, -1.08, 31.97], [-2.79, -2.23, 29.73], [-8.14, -2.24, 29.73], [-9.46, -4.48, 29.74], [-8.8, -3.37, 27.52], [-2.13, -5.63, 27.48], [-7.44, -1.08, 27.47], [-2.71, -2.19, 25.33], [-8.1, -2.29, 25.29], [-9.46, -4.44, 25.25], [-8.79, -7.9, 36.35], [-10.15, -10.18, 36.44], [-7.44, -5.62, 36.44], [-2.78, -6.77, 34.18], [-8.14, -6.78, 34.22], [-9.45, -9.02, 34.22], [-8.8, -7.9, 31.97], [-10.14, -10.18, 31.96], [-7.46, -5.61, 31.97], [-2.79, -6.77, 29.73], [-8.14, -6.78, 29.73], [-9.46, -9.02, 29.74], [-8.79, -7.92, 27.5], [-10.14, -10.17, 27.48], [-7.44, -5.6, 27.5], [-2.8, -6.77, 25.33], [-8.15, -6.75, 25.37], [-9.47, -9.01, 25.2], [-4.78, -1.1, 36.35], [-6.14, -3.38, 36.44], [-7.44, -10.15, 36.44], [-10.8, -11.3, 34.18], [-8.14, -11.31, 34.22], [-5.45, -2.22, 34.22], [-4.79, -1.1, 31.97], [-6.13, -3.38, 31.96], [-7.46, -10.15, 31.97], [-10.8, -11.3, 29.72], [-8.14, -11.32, 29.73], [-5.44, -2.22, 29.73], [-4.79, -1.11, 27.47], [-6.13, -3.37, 27.47], [-7.44, -10.14, 27.5], [-10.82, -11.29, 25.3], [-8.12, -11.28, 25.37], [-5.42, -2.3, 25.1], [-4.78, -5.63, 36.35], [-6.14, -7.92, 36.44], [-3.43, -3.35, 36.44], [-6.79, -4.5, 34.18], [-4.13, -4.51, 34.22], [-5.45, -6.75, 34.22], [-4.79, -5.63, 31.97], [-6.13, -7.92, 31.96], [-3.45, -3.35, 31.97], [-6.79, -4.5, 29.73], [-4.13, -4.51, 29.73], [-5.45, -6.75, 29.73], [-4.78, -5.62, 27.49], [-6.14, -7.91, 27.48], [-3.44, -3.35, 27.48], [-6.82, -4.54, 25.32], [-4.13, -4.47, 25.2], [-5.42, -6.76, 25.29]], "relaxed_positions_A": [[-8.02, -6.1, 7.44], [-6.01, -1.59, 6.76], [-6.01, -2.82, 8.88], [-8.02, -4.24, 9.0], [-8.01, -5.68, 11.0], [-6.01, -1.44, 10.96], [-6.01, -2.83, 12.98], [-8.01, -4.25, 12.98], [-8.01, -5.67, 14.99], [-6.01, -1.42, 14.99], [-6.01, -2.83, 16.99], [-8.01, -4.25, 16.99], [-7.99, -5.66, 18.99], [-5.98, -1.44, 19.01], [-6.01, -2.72, 21.1], [-7.96, -4.18, 20.95], [-7.77, -5.51, 22.98], [-5.6, -1.06, 23.1], [-4.01, -6.1, 7.44], [-2.01, -1.59, 6.76], [-2.0, -2.82, 8.88], [-4.01, -4.24, 9.0], [-4.01, -5.68, 11.0], [-2.0, -1.44, 10.96], [-2.0, -2.83, 12.98], [-4.01, -4.25, 12.98], [-4.01, -5.67, 14.99], [-2.0, -1.42, 14.99], [-2.0, -2.83, 16.99], [-4.01, -4.25, 16.99], [-4.0, -5.62, 19.03], [-2.0, -1.45, 19.0], [-2.05, -2.94, 20.96], [-4.1, -4.3, 21.15], [-4.16, -5.96, 23.04], [-1.96, -1.53, 22.91], [-4.01, -0.43, 7.44], [-6.01, -7.25, 6.76], [-6.01, -8.49, 8.88], [-8.02, -9.91, 9.0], [-4.01, -0.01, 11.0], [-6.01, -7.11, 10.96], [-6.01, -8.5, 12.98], [-8.01, -9.92, 12.98], [-8.01, -11.33, 14.99], [-6.01, -7.08, 14.99], [-6.01, -8.5, 16.99], [-8.01, -9.92, 16.99], [-3.99, -0.03, 18.95], [-5.97, -7.05, 18.95], [-5.92, -8.61, 20.8], [-7.98, -9.88, 20.86], [-7.41, -10.89, 22.99], [-6.22, -7.48, 22.91], [-8.02, -0.43, 7.44], [-10.02, -7.25, 6.76], [-10.02, -8.49, 8.88], [-4.01, -9.91, 9.0], [-8.01, -0.01, 11.0], [-10.02, -7.11, 10.96], [-10.02, -8.5, 12.98], [-4.01, -9.92, 12.98], [-4.01, -11.33, 14.99], [-10.02, -7.08, 14.99], [-10.02, -8.5, 16.99], [-4.01, -9.92, 16.99], [-7.98, -0.04, 18.98], [-10.01, -7.05, 19.01], [-9.98, -8.49, 21.02], [-3.92, -9.97, 20.98], [0.03, -0.09, 22.95], [-9.89, -6.92, 22.9], [-4.82, -10.16, 36.4], [-2.17, -1.11, 36.48], [-3.46, -7.88, 36.49], [-6.83, -9.03, 34.23], [-4.17, -9.04, 34.27], [-5.48, -11.28, 34.27], [-4.83, -10.17, 32.01], [-2.16, -1.11, 32.01], [-3.48, -7.88, 32.01], [-6.83, -9.03, 29.77], [-4.17, -9.04, 29.76], [-5.49, -11.28, 29.76], [-4.84, -10.14, 27.54], [-2.14, -1.11, 27.51], [-3.49, -7.88, 27.51], [-6.81, -9.04, 25.19], [-4.14, -9.05, 25.28], [-5.43, -11.27, 25.28], [-8.83, -3.36, 36.4], [-2.17, -5.65, 36.48], [-7.47, -1.08, 36.49], [-2.82, -2.23, 34.23], [-8.17, -2.24, 34.27], [-9.49, -4.48, 34.27], [-8.83, -3.36, 32.01], [-2.16, -5.65, 32.01], [-7.49, -1.08, 32.01], [-2.83, -2.22, 29.78], [-8.17, -2.24, 29.76], [-9.49, -4.49, 29.76], [-8.83, -3.36, 27.57], [-2.17, -5.64, 27.5], [-7.48, -1.08, 27.49], [-2.74, -2.19, 25.37], [-8.14, -2.28, 25.29], [-9.5, -4.44, 25.3], [-8.83, -7.9, 36.4], [-10.18, -10.18, 36.48], [-7.47, -5.61, 36.49], [-2.82, -6.76, 34.23], [-8.17, -6.78, 34.27], [-9.49, -9.02, 34.27], [-8.83, -7.9, 32.01], [-10.18, -10.18, 32.01], [-7.49, -5.61, 32.01], [-2.83, -6.76, 29.77], [-8.18, -6.78, 29.76], [-9.49, -9.02, 29.77], [-8.82, -7.92, 27.53], [-10.19, -10.17, 27.49], [-7.49, -5.61, 27.52], [-2.84, -6.76, 25.37], [-8.22, -6.75, 25.36], [-9.51, -9.01, 25.19], [-4.82, -1.1, 36.4], [-6.18, -3.38, 36.48], [-7.47, -10.15, 36.49], [-10.84, -11.3, 34.23], [-8.17, -11.31, 34.27], [-5.48, -2.22, 34.27], [-4.83, -1.1, 32.01], [-6.17, -3.38, 32.01], [-7.49, -10.14, 32.01], [-10.83, -11.3, 29.77], [-8.17, -11.31, 29.75], [-5.48, -2.22, 29.76], [-4.83, -1.11, 27.51], [-6.18, -3.37, 27.5], [-7.48, -10.14, 27.51], [-10.85, -11.29, 25.32], [-8.14, -11.28, 25.38], [-5.45, -2.33, 25.13], [-4.82, -5.63, 36.4], [-6.18, -7.92, 36.48], [-3.46, -3.35, 36.49], [-6.83, -4.5, 34.23], [-4.17, -4.51, 34.27], [-5.48, -6.75, 34.27], [-4.83, -5.63, 32.01], [-6.17, -7.91, 32.01], [-3.48, -3.34, 32.01], [-6.83, -4.5, 29.78], [-4.17, -4.51, 29.75], [-5.49, -6.75, 29.75], [-4.83, -5.61, 27.51], [-6.18, -7.92, 27.48], [-3.48, -3.36, 27.49], [-6.89, -4.53, 25.35], [-4.2, -4.48, 25.19], [-5.46, -6.78, 25.25]], "largest_force_eV_per_A": 0.04}, "run_times": ["structure search with the learned potential PET-MAD and D3 (162 atoms): 172 s on 16 vCPUs (Intel Xeon).", "r²SCAN+rVV10 potentials and edges of a bulk crystal in our DFT code (2 atoms): 4 s on 16 vCPUs (AMD EPYC).", "HSE06 band edges of a bulk crystal in our DFT code (2 atoms): 6 s on 16 vCPUs (AMD EPYC).", "r²SCAN+rVV10 relaxation of a slab in our DFT code, 3 runs (72 to 162 atoms): 47 to 340 s each on 16 vCPUs (AMD EPYC, Intel Xeon).", "r²SCAN+rVV10 single point of a slab in our DFT code, 3 runs (72 to 162 atoms): 38 to 271 s each on 16 vCPUs (AMD EPYC)."]}